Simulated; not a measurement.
{"series": "In clusters on TiN(111), with a full layer of O in the places of the next N", "what_changes": "the number of atoms", "about": "These values are gathered from the members' own records, and the series may have further members that aren't given here. A pair of members is compared in the methods that have both. The methods disagree on it if two put it in opposite orders, each by more than any stated margin, and it's otherwise too close to tell if one is within that margin. Signs are counted likewise. A percentage is null where the mean size is within the margin. Agreement between methods doesn't show that they're right.", "quantities": [{"quantity": "binding of the last atom, against a lone adatom, in eV", "methods_and_checks": ["Slab DFT in our DFT code, on the lowest flat and heaped clusters that a search with learned potentials and DFT found. Each semilocal method relaxed those, and any hybrid's or VASP's values are single points. A positive binding is a gain. One that breaks or much stretches a bond of the slab counts as reacted, and is used only where no other was found, or where most clusters react. A cluster is heaped if an atom sits on top of others, or stands over 1.2 Å above one and clearly further from the slab, so an upright one counts. Any other is called flat, and can be tilted, puckered or even three-dimensional. Either may be a saddle. This method missed our own marks against measurements. In r²SCAN+rVV10, dimers' binding on metals had a median error of 47% (0.09 eV; always guessing the measured median gives 34%), too strong in 6 of 14, with the right sign in 10 of 11 changes over 0.1 eV. Lone atoms' binding, nearly all on metals, had a median error of 26% (0.53 eV; always guessing the measured median gives 15%), too strong in 21 of 26, with the right sign in 48 of 62 changes over 0.1 eV. Whether the flat cluster of six is the lower gave the observed wetting in 50 of 59 pairs, and wrongly said 'wets' in 9 and 'does not wet' in 0, while guessing that metals alone are wetted gets 50. No nitride, silica or passivated face was among these. The search can miss a form's lowest cluster, and the slab, its mesh or a sheet's cell can be too small. A search of twice the effort from another seed, on 25 random pairs whose surface mostly stays intact, ended over 0.1 eV lower for 8 of 129 structures and as much higher for 1 (by at most 1.2 eV, or 11% of that one's binding against free atoms). It found 6 forms that the first hadn't, and missed 3. With a denser mesh (and a metal one layer thicker) or a wider sheet, the binding per atom of 12 clusters of four against free atoms moved by at most 0.09 eV (2%). Heaped less flat moved by at most 0.11 eV (10% of its mean size), but for one case whose new search missed the lowest heap, by 2.0 eV."], "members": [{"member": "2 atoms", "r²SCAN+rVV10": -0.24, "PBEsol": -0.25}, {"member": "3 atoms", "r²SCAN+rVV10": -0.31, "PBEsol": -0.31}, {"member": "4 atoms", "r²SCAN+rVV10": -0.42, "PBEsol": -0.47}], "agreement": {"margin": 0.05, "PBEsol against r²SCAN+rVV10": {"on_each_member's_sign": {"agree": 3, "disagree": 0}, "on_each_pair's_order": {"agree": 3, "disagree": 0}, "mean_difference": -0.02, "mean_absolute_difference_as_percent_of_the_mean_size": 6.2, "mean_absolute_difference_in_changes_between_members_as_percent_of_their_mean_size": 27.8}}}, {"quantity": "heaped less flat, for the whole cluster (positive if flat is lower), in eV", "methods_and_checks": ["Slab DFT in our DFT code, on the lowest flat and heaped clusters that a search with learned potentials and DFT found. Each semilocal method relaxed those, and any hybrid's or VASP's values are single points. A positive binding is a gain. One that breaks or much stretches a bond of the slab counts as reacted, and is used only where no other was found, or where most clusters react. A cluster is heaped if an atom sits on top of others, or stands over 1.2 Å above one and clearly further from the slab, so an upright one counts. Any other is called flat, and can be tilted, puckered or even three-dimensional. Either may be a saddle. This method missed our own marks against measurements. In r²SCAN+rVV10, dimers' binding on metals had a median error of 47% (0.09 eV; always guessing the measured median gives 34%), too strong in 6 of 14, with the right sign in 10 of 11 changes over 0.1 eV. Lone atoms' binding, nearly all on metals, had a median error of 26% (0.53 eV; always guessing the measured median gives 15%), too strong in 21 of 26, with the right sign in 48 of 62 changes over 0.1 eV. Whether the flat cluster of six is the lower gave the observed wetting in 50 of 59 pairs, and wrongly said 'wets' in 9 and 'does not wet' in 0, while guessing that metals alone are wetted gets 50. No nitride, silica or passivated face was among these. The search can miss a form's lowest cluster, and the slab, its mesh or a sheet's cell can be too small. A search of twice the effort from another seed, on 25 random pairs whose surface mostly stays intact, ended over 0.1 eV lower for 8 of 129 structures and as much higher for 1 (by at most 1.2 eV, or 11% of that one's binding against free atoms). It found 6 forms that the first hadn't, and missed 3. With a denser mesh (and a metal one layer thicker) or a wider sheet, the binding per atom of 12 clusters of four against free atoms moved by at most 0.09 eV (2%). Heaped less flat moved by at most 0.11 eV (10% of its mean size), but for one case whose new search missed the lowest heap, by 2.0 eV."], "members": [{"member": "3 atoms", "r²SCAN+rVV10": 1.22, "PBEsol": 1.06}, {"member": "4 atoms", "r²SCAN+rVV10": 0.83, "PBEsol": 0.6}], "agreement": {"margin": 0.05, "PBEsol against r²SCAN+rVV10": {"on_each_member's_sign": {"agree": 2, "disagree": 0}, "on_each_pair's_order": {"agree": 1, "disagree": 0}, "mean_difference": -0.195, "mean_absolute_difference_as_percent_of_the_mean_size": 19.0, "mean_absolute_difference_in_changes_between_members_as_percent_of_their_mean_size": 17.9}}}]}